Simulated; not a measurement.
{"material": "Pnma PbBr₂(001) on R-3m KLaTe₂(0001)", "family": "junctions of semiconductors and insulators", "design": {"substrate": "KLaTe2", "film": "PbBr2", "fit": 1}, "method": "One abrupt interface between two stoichiometric slabs in vacuum, at 0 K, with the film strained to the substrate. Indices are on the axes of each space group's standard setting. Each crystal was relaxed beforehand in r²SCAN+rVV10 in VASP. The learned potential PET-MAD ranked its faces and endings, and with D3 chose the arrangement, and but for magnetic metals and some other magnets set the film's thinning and inner displacements and each slab's far face, which DFT holds as they are. r²SCAN+rVV10 in our DFT code (PAW, 480 eV, dipole correction) relaxed up to 6 Å on each side of the interface, and the same atoms of each slab alone, for up to three pairs of endings. The values are those of the pair with the highest work of separation less the cost of its two cuts, which is the potential's less what the bare slabs gain in DFT. Band edges are those of the unstrained bulk crystals in HSE06, plus any spin–orbit shift, lined up by the atoms' potentials in each slab's middle, and followed to the interface along any field there. The spin–orbit shifts of PbBr₂ are HSE06's own, on that build. They're how far the whole zone's edges move, against the mean potential, when the coupling is turned on. The spin–orbit shifts of KLaTe₂ are from r²SCAN in VASP.", "check_against_measurements": {"summary": "The valence offsets were compared with published measurements on 103 pairs, whatever face was measured, and the conduction offsets on 40, many of them derived from measured gaps. They were 0.91 and 0.93 eV off (root mean square). Half of the valence offsets were within 0.38 eV, but 19 missed by over 1 eV, and the worst by 3.9 eV. Sorted afterwards, those with a face that is said to be made neutral by a partly filled plane, or with a warning of a field, did no better than predicting no change, and those with a gap of over 6 eV were about 1.2 eV off. The work and the dipole are unchecked. About a fifth of the library was added after this comparison: most of its magnets, ordered alloys and semimetals, every crystal of over 24 atoms, and those with Pr, Nd or a noble gas.", "properties": {"valence offset": {"bar": "missed, with a mean error in a change of 0.92 eV, against a bar of 0.35 and 1.76 for predicting no change", "least_change_taken_as_resolved": "0.95 eV"}, "conduction offset": {"bar": "missed, with a mean error in a change of 0.70 eV, against a bar of 0.35 and 1.42 for predicting no change", "least_change_taken_as_resolved": "0.95 eV"}}}, "known_limit": "Our DFT code often warns that a k-mesh, which is shifted off Γ, lacks the crystal's symmetry. For 107 bulk crystals with that warning, the HSE06 gaps were within 0.1 eV of VASP's. Its effect on the slabs is untested.", "warnings": ["Nothing tests how far the two crystals would react in time, or whether this interface could be grown. Other faces, endings or oxygen contents can give very different values."], "caution": "Some of these results are doubtful; see the notes after them.", "substrate": {"formula": "KLaTe2", "space_group": "R-3m", "lattice_lengths_A": [4.692, 4.692, 24.261], "face": "(0001)", "cells_in_the_ending": 2, "outer_planes_before_relaxing": "K, Te₂ at 2.3 Å", "on_the_relaxed_bare_face": "each element's outermost atom lies at a depth of 0.0 Å for K, 1.9 Å for Te and 3.7 Å for La", "hse06_gap_eV": 1.96, "r2scan_rvv10_gap_without_spin_orbit_coupling_eV": 1.93, "spin_orbit_coupling_included": true, "bare_ionisation_energy_eV": 2.62, "bare_electron_affinity_eV": 0.66}, "film": {"formula": "PbBr2", "space_group": "Pnma", "lattice_lengths_A": [8.011, 4.732, 9.574], "face": "(001)", "cells_in_the_ending": 1, "outer_planes_before_relaxing": "Br, PbBr at 0.7 Å, PbBr at 2.4 Å", "on_the_relaxed_bare_face": "each element's outermost atom lies at a depth of 0.0 Å for Br and 0.9 Å for Pb", "note": "The lattice lengths are the unstrained crystal's, and the bare levels the strained film's.", "hse06_gap_eV": 3.39, "r2scan_rvv10_gap_without_spin_orbit_coupling_eV": 3.55, "spin_orbit_coupling_included": true, "bare_ionisation_energy_eV": 6.85, "bare_electron_affinity_eV": 3.45}, "fit": "1 cell of PbBr₂(001) on 2 of KLaTe₂(0001), with [010] along [11-20], in 38.1 Å² and 48 atoms; the film is strained by +1.4% and −0.9% in the plane and +0.2% along its normal", "values": {"valence_offset_eV": -2.97, "conduction_offset_eV": -1.54, "work_of_separation_J_per_m2": 0.4, "shortest_distance_across_A": 3.17, "interface_dipole_eV": 1.26, "alignment": "staggered (type II), with the lower conduction edge in PbBr₂ and the higher valence edge in KLaTe₂"}, "standard_errors": {}, "definitions": {"valence_offset_eV": "The film's valence edge less the substrate's.", "conduction_offset_eV": "The film's conduction edge less the substrate's.", "work_of_separation_J_per_m2": "The energy to part the interface into two relaxed slabs, with the film still strained.", "shortest_distance_across_A": "The shortest distance between an atom of the substrate and one of the film.", "interface_dipole_eV": "How far joining raises the film's levels against the substrate's, from where a common vacuum level puts them."}, "search": ["the learned potential PET-MAD, with D3's dispersion, relaxed 32 placings, and has a work of separation of 0.47 J/m² for this one", "KLaTe₂(0001) is made neutral by a partly filled outer plane, and ends, before relaxing and in 2 cells of its face, in K, Te₂ at 2.3 Å", "PbBr₂ ends, before relaxing and in one cell of its face, in Br, PbBr at 0.7 Å, PbBr at 2.4 Å"], "other_endings": [], "bonding": "shortest distance across 3.17 Å (Br–K, the film's atom first); contacts within 1.17 times their covalent radii and 0.7 Å of both atoms' shortest: Br–K 7.9 per nm² at 3.17–3.22 Å", "structure": {"cell_A": [[-2.346, 4.063, 0.0], [-7.038, -4.063, 0.0], [0.0, 0.0, 56.0]], "symbols": "K Te Te La La Te Te K K Te Te La La Te Te K K Te Te La La Te Te K Br Pb Br Br Pb Br Br Pb Br Br Pb Br Br Pb Br Br Pb Br Br Pb Br Br Pb Br", "substrate_atoms": 24, "positions_from_the_learned_potential_A": [[-4.72, -0.02, 6.74], [-7.05, -1.37, 8.67], [-4.68, 2.71, 8.63], [-2.33, 1.36, 10.41], [-7.06, 1.34, 10.44], [-4.69, 0.0, 12.19], [-7.04, -4.06, 12.19], [-2.35, -1.35, 14.46], [-7.04, -1.35, 14.46], [-4.69, -2.71, 16.72], [-2.35, 1.35, 16.72], [-0.0, 0.0, 18.5], [-4.69, 0.0, 18.5], [-2.35, -1.35, 20.28], [-7.04, -1.35, 20.28], [-2.35, 1.35, 22.54], [-4.69, -2.71, 22.54], [-4.69, -0.0, 24.81], [-0.0, -0.0, 24.81], [-7.05, -1.37, 26.58], [-4.68, 2.71, 26.59], [-2.32, 1.37, 28.38], [-7.07, 1.34, 28.25], [-4.72, -0.02, 30.23], [-3.93, 0.42, 49.26], [-6.67, 1.55, 48.33], [-2.57, 3.91, 48.63], [-6.47, -1.06, 46.86], [-2.2, 1.42, 47.02], [-5.17, 2.4, 46.08], [-8.62, 0.41, 44.38], [-5.68, -0.6, 43.7], [-2.81, 1.06, 43.58], [-5.98, 1.94, 42.08], [-3.1, 3.6, 41.96], [-7.2, -1.47, 41.28], [-3.68, 0.56, 39.58], [-6.62, 1.57, 38.9], [-2.46, 3.97, 38.79], [-6.33, -0.97, 37.29], [-2.17, 1.44, 37.16], [-5.11, 2.44, 36.42], [-8.45, 0.52, 34.75], [-5.53, -0.47, 34.22], [-2.64, 1.17, 33.95], [-5.78, 2.07, 32.46], [-2.86, 3.75, 32.35], [-7.09, -1.4, 31.79]], "relaxed_positions_A": [[-4.72, -0.02, 6.74], [-7.05, -1.37, 8.67], [-4.68, 2.71, 8.63], [-2.33, 1.36, 10.41], [-7.06, 1.34, 10.44], [-4.69, 0.0, 12.19], [-7.04, -4.06, 12.19], [-2.35, -1.35, 14.46], [-7.04, -1.35, 14.46], [-4.69, -2.71, 16.72], [-2.35, 1.35, 16.72], [0.0, 0.0, 18.5], [-4.69, 0.0, 18.5], [-2.35, -1.35, 20.28], [-7.04, -1.35, 20.28], [-2.35, 1.35, 22.54], [-4.69, -2.71, 22.54], [-4.69, 0.0, 24.81], [0.0, 0.0, 24.81], [-7.05, -1.36, 26.58], [-4.67, 2.72, 26.62], [-2.29, 1.39, 28.49], [-7.06, 1.34, 28.28], [-4.72, -0.02, 30.22], [-3.89, 0.44, 49.15], [-6.63, 1.57, 48.22], [-2.54, 3.94, 48.52], [-6.44, -1.03, 46.75], [-2.17, 1.45, 46.91], [-5.14, 2.43, 45.97], [-8.59, 0.44, 44.27], [-5.65, -0.57, 43.59], [-2.78, 1.09, 43.47], [-5.95, 1.97, 41.97], [-3.06, 3.63, 41.86], [-7.17, -1.44, 41.18], [-3.65, 0.59, 39.47], [-6.59, 1.6, 38.79], [-2.42, 4.0, 38.68], [-6.3, -0.94, 37.18], [-2.13, 1.46, 37.06], [-5.07, 2.47, 36.39], [-8.52, 0.49, 34.67], [-5.6, -0.53, 34.1], [-2.68, 1.15, 33.86], [-5.83, 2.04, 32.42], [-2.93, 3.71, 32.17], [-7.14, -1.42, 31.71]], "largest_force_eV_per_A": 0.043}, "notes_on_the_results": {"warnings": ["KLaTe₂'s bare levels, and so the dipole, are those of its partly filled plane, and may be far from a real surface's. So may the line-up, where the crystals hardly bond.", "The comparison with measurements had no search of the whole zone, and took every spin–orbit shift from r²SCAN, so it doesn't test how the edges of PbBr₂ are found here."]}, "run_times": ["structure search with the learned potential PET-MAD and D3 (48 atoms): 95 s on 16 vCPUs (Intel Xeon).", "r²SCAN+rVV10 potentials and edges of a bulk crystal in our DFT code, 2 runs (4 to 12 atoms): 5 s each on 16 vCPUs (AMD EPYC).", "HSE06 band edges of a bulk crystal in our DFT code, 2 runs (4 to 12 atoms): 9 to 11 s each on 16 vCPUs (AMD EPYC).", "r²SCAN+rVV10 relaxation of a slab in our DFT code, 3 runs (24 to 48 atoms): 22 to 229 s each on 16 vCPUs (Intel Xeon).", "r²SCAN+rVV10 single point of a slab in our DFT code, 3 runs (24 to 48 atoms): 32 to 122 s each on 16 vCPUs (Intel Xeon).", "HSE06 band edges of KLaTe₂, at listed points and over the zone, in our DFT code (4 atoms): 19 s on 16 vCPUs (AMD EPYC).", "HSE06 band edges of PbBr₂, at listed points and over the zone, in our DFT code (12 atoms): 16 s on 16 vCPUs (AMD EPYC).", "HSE06 band edges of PbBr₂ over the zone, without and with spin–orbit coupling, each started from r²SCAN, in our DFT code (12 atoms): 86 s on 16 vCPUs (Intel Xeon)."]}